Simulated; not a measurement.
{"property": "nucleation of a metal on a surface: a small cluster, flat against heaped", "metal": "Cu", "atoms": 5, "substrate": "Cu(100)", "series": ["Cu clusters on Cu(100), by the number of atoms", "Clusters of 5 atoms on Cu(100), by the metal", "Clusters of 5 Cu atoms, by the substrate"], "slab": "The slab was cut from the bulk crystal, and its lowest 32 atoms are held. Its cell has 80 atoms.", "method": "Plane-wave PAW DFT, with a dipole correction, a 3×3 k-mesh and 0.15 eV of Gaussian smearing, from which the energies are extrapolated to none. r²SCAN+rVV10 (cutoff 450 eV) chose the structures. RPBE (420 eV) and PBEsol (420 eV) relaxed those again wherever they give a value, with no wider search. Each of these has its own lattice constant. In the DFT code each final energy had a search for lower electronic states with collinear spins, which doesn't try every magnetic order. There is no spin–orbit, zero-point or thermal term, and no vibrations were calculated. The free atom is in each method's lowest state, which needn't be the real atom's.", "search": "The learned potentials PET-MAD-S v1.6.0 and PET-OMat-S v1.0.0 (with D3) relaxed 200 random, grown and altered starts, and any that split or came within 4.3 Å of its periodic image was dropped. r²SCAN+rVV10 at 450 eV on a 2×2 k-mesh shifted off Γ began to relax 10 of their low structures, and went on with 2, of which 2 had the full settings. A potential also chose some of the relaxations' steps, but every structure here ends on DFT's own forces (at most 0.06 eV/Å, or 0.08 in the other relaxed methods).", "definitions": "A cluster is heaped if an atom sits on top of others, or stands over 1.2 Å above one and clearly further from the slab, so an upright one counts. Any other is called flat, and can be tilted, puckered or even three-dimensional. Either may be a saddle. One under which a bond of the slab has parted counts apart, as reacted. Reactions, alloying and defects weren't searched for. But for their difference, the energies are of the lower of flat and heaped, and a positive binding is a gain.", "known_errors": "This method missed our own marks against measurements. In r²SCAN+rVV10, dimers' binding on metals had a median error of 47% (0.09 eV; always guessing the measured median gives 34%), too strong in 6 of 14, with the right sign in 10 of 11 changes over 0.1 eV. Lone atoms' binding, nearly all on metals, had a median error of 26% (0.53 eV; always guessing the measured median gives 15%), too strong in 21 of 26, with the right sign in 48 of 62 changes over 0.1 eV. Whether the flat cluster of six is the lower gave the observed wetting in 50 of 59 pairs, and wrongly said 'wets' in 9 and 'does not wet' in 0, while guessing that metals alone are wetted gets 50. No nitride, silica or passivated face was among these. A search of twice the effort from another seed, on 25 random pairs of this sort, ended over 0.1 eV lower for 8 of 129 structures and as much higher for 1 (by at most 1.2 eV, or 11% of that one's binding against free atoms). It found 6 forms that the first hadn't, and missed 3. With a denser mesh (and a metal one layer thicker) or a wider sheet, the binding per atom of 12 clusters of four against free atoms moved by at most 0.09 eV (2%). Heaped less flat moved by at most 0.11 eV (10% of its mean size), but for one case whose new search missed the lowest heap, by 2.0 eV.", "doubts": ["Some of these results are doubtful; see the notes after them."], "energies_eV": {"heaped less flat, for the whole cluster (positive if flat is lower)": {"r²SCAN+rVV10": 0.59, "RPBE": 0.4, "PBEsol": 0.54}, "binding per atom, against lone adatoms": {"r²SCAN+rVV10": 0.35, "RPBE": 0.27, "PBEsol": 0.35}, "binding of the last atom, against a lone adatom": {"r²SCAN+rVV10": 0.39, "RPBE": 0.3, "PBEsol": 0.38}, "energy per atom over the bulk metal": {"r²SCAN+rVV10": 0.38, "RPBE": 0.28, "PBEsol": 0.37}, "binding per atom, against free atoms": {"r²SCAN+rVV10": 3.76, "RPBE": 2.76, "PBEsol": 3.71}, "binding against two clusters, of 3 and 2 atoms": {"r²SCAN+rVV10": 0.56, "RPBE": 0.41, "PBEsol": 0.55}}, "agreement_on_the_sign": {"heaped less flat, for the whole cluster (positive if flat is lower)": "all 3 methods agree", "binding per atom, against lone adatoms": "all 3 methods agree"}, "structures_in_r²SCAN+rVV10": {"surface_cell_ang": [[10.07, 0.0], [0.0, 10.07]], "flat": {"shape": "planar", "raised_atoms": 0, "distances_between_neighbours_ang": [2.46, 2.46, 2.46, 2.46, 2.47], "each_atom's_nearest_in_the_slab_ang": ["Cu 2.44, Cu 2.44, Cu 2.45, Cu 2.45", "Cu 2.37, Cu 2.40, Cu 2.42, Cu 2.44", "Cu 2.40, Cu 2.42, Cu 2.43, Cu 2.45", "Cu 2.40, Cu 2.42, Cu 2.43, Cu 2.44", "Cu 2.42, Cu 2.42, Cu 2.44, Cu 2.46"], "heights_over_the_clean_slab's_highest_atom_but_H_ang": [1.65, 1.63, 1.64, 1.63, 1.65], "largest_move_of_a_slab_atom_but_H_ang": 0.09, "bader_charge_e": -0.1, "atoms'_Hirshfeld_moments_muB": [0.0, 0.0, 0.0, 0.0, 0.0], "moment_of_the_cell_muB": 0.0, "work_function_eV": 4.37, "binding_within_the_cluster_lifted_off_and_frozen_eV": 7.72, "binding_of_that_frozen_cluster_to_the_slab_eV": 11.07, "distance_to_its_periodic_image_ang": 5.1, "atoms_from_its_middle_ang": ["Cu 0.51 0.99 0.01", "Cu 2.96 0.98 -0.01", "Cu -1.97 0.97 0.00", "Cu -1.98 -1.48 -0.01", "Cu 0.48 -1.46 0.01"], "nearest_slab_atoms_ang": ["Cu 1.80 -0.29 -1.64", "Cu -0.76 -0.25 -1.67", "Cu 1.76 2.33 -1.60", "Cu -0.75 -2.83 -1.60", "Cu -0.76 2.33 -1.61", "Cu 4.29 -0.26 -1.61", "Cu -3.34 -0.25 -1.59", "Cu -3.28 -2.78 -1.61", "Cu 4.29 2.27 -1.59", "Cu -3.28 2.28 -1.60", "Cu 1.77 -2.79 -1.61", "Cu -2.02 -1.51 -3.39", "Cu 3.02 1.01 -3.39", "Cu -2.02 1.01 -3.39", "Cu 0.50 1.02 -3.39", "Cu 0.50 -1.51 -3.39"]}, "heaped": {"shape": "three-dimensional", "raised_atoms": 1, "distances_between_neighbours_ang": [2.38, 2.38, 2.38, 2.38, 2.5, 2.5, 2.5, 2.5], "each_atom's_nearest_in_the_slab_ang": ["Cu 2.43, Cu 2.44, Cu 2.44, Cu 2.44", "Cu 2.43, Cu 2.44, Cu 2.44, Cu 2.44", "Cu 2.43, Cu 2.44, Cu 2.44, Cu 2.44", "Cu 2.43, Cu 2.44, Cu 2.44, Cu 2.44", "Cu 3.28"], "heights_over_the_clean_slab's_highest_atom_but_H_ang": [1.64, 1.64, 1.64, 1.64, 3.24], "largest_move_of_a_slab_atom_but_H_ang": 0.08, "bader_charge_e": -0.02, "atoms'_Hirshfeld_moments_muB": [0.0, 0.0, 0.0, 0.0, 0.0], "moment_of_the_cell_muB": 0.0, "work_function_eV": 4.28, "binding_within_the_cluster_lifted_off_and_frozen_eV": 8.69, "binding_of_that_frozen_cluster_to_the_slab_eV": 9.51, "distance_to_its_periodic_image_ang": 7.6, "atoms_from_its_middle_ang": ["Cu 1.25 1.25 -0.32", "Cu 1.25 -1.25 -0.32", "Cu -1.25 -1.25 -0.32", "Cu -1.25 1.25 -0.32", "Cu 0.00 0.00 1.28"], "nearest_slab_atoms_ang": ["Cu -2.54 -2.54 -1.93", "Cu 2.53 -2.54 -1.93", "Cu -2.54 2.53 -1.93", "Cu 2.53 2.53 -1.93", "Cu 2.59 0.00 -1.93", "Cu 0.00 2.59 -1.93", "Cu 0.00 -2.59 -1.93", "Cu -2.59 0.00 -1.93", "Cu 0.00 0.00 -2.00", "Cu 1.26 1.26 -3.69", "Cu -1.27 -1.27 -3.69", "Cu 1.26 -1.27 -3.69", "Cu -1.27 1.26 -3.69"]}}, "lone_adatom": {"binding_against_the_free_atom_eV": {"r²SCAN+rVV10": 3.41, "RPBE": 2.49, "PBEsol": 3.36}, "in_r²SCAN+rVV10": {"each_atom's_nearest_in_the_slab_ang": ["Cu 2.38, Cu 2.38, Cu 2.38, Cu 2.38"], "heights_over_the_clean_slab's_highest_atom_but_H_ang": [1.57], "largest_move_of_a_slab_atom_but_H_ang": 0.04, "bader_charge_e": -0.02, "atoms'_Hirshfeld_moments_muB": [0.0], "moment_of_the_cell_muB": 0.0, "work_function_eV": 4.44}}, "free_atom's_unpaired_electrons": {"r²SCAN+rVV10": 1.0, "RPBE": 1.0, "PBEsol": 1.0}, "bulk_metal_cohesive_energy_eV": {"r²SCAN+rVV10": 4.14, "RPBE": 3.04, "PBEsol": 4.08}, "clean_slab_in_r²SCAN+rVV10": {"work_function_eV": 4.6}, "other_runs": "Those of the lone adatom, the clean slab and the other references are in this pair's record of two atoms, and each smaller cluster's in its own.", "notes_on_the_results": {"doubts": ["With 4 and 5 Cu a learned potential gave a lower structure that came too near its periodic image, such as an endless chain, so a larger cell may hold a lower and longer shape."]}, "run_times": ["search for a cluster's structures on the learned potential PET-MAD-S v1.6.0 (85 atoms): 557 s on 8 vCPUs (AMD EPYC).", "search for a cluster's structures on the learned potential PET-OMat-S v1.0.0 (85 atoms): 327 s on 8 vCPUs (AMD EPYC).", "r²SCAN+rVV10 points of a first look at a cluster (first steps chosen on PET-MAD-S v1.6.0, corrected to them), in the DFT code, 5 runs (85 atoms): 118 to 211 s each on 8 vCPUs (AMD EPYC, Intel Xeon).", "r²SCAN+rVV10 points of a first look at a cluster (first steps chosen on PET-OMat-S v1.0.0, corrected to them), in the DFT code, 5 runs (85 atoms): 137 to 198 s each on 8 vCPUs (AMD EPYC, Intel Xeon).", "r²SCAN+rVV10 points that relax a cluster, with the search for lower states (first steps chosen on PET-OMat-S v1.0.0, corrected to them), in the DFT code (85 atoms): 793 s on 16 vCPUs (AMD EPYC).", "r²SCAN+rVV10 points that relax a cluster, with the search for lower states (first steps chosen on PET-MAD-S v1.6.0, corrected to them), in the DFT code (85 atoms): 480 s on 16 vCPUs (AMD EPYC).", "RPBE points that relax a cluster, with the search for lower states (first steps chosen on PET-OMat-S v1.0.0, corrected to them), in the DFT code (85 atoms): 245 s on 16 vCPUs (AMD EPYC).", "PBEsol points that relax a cluster, with the search for lower states (first steps chosen on PET-OMat-S v1.0.0, corrected to them), in the DFT code (85 atoms): 242 s on 16 vCPUs (AMD EPYC).", "r²SCAN+rVV10 single points of a cluster lifted off its slab, with the search for lower states, in the DFT code, 2 runs (5 atoms): 143 to 229 s each on 8 vCPUs (AMD EPYC, Intel Xeon).", "RPBE points that relax a cluster, with the search for lower states (first steps chosen on PET-MAD-S v1.6.0, corrected to them), in the DFT code (85 atoms): 235 s on 16 vCPUs (AMD EPYC).", "PBEsol points that relax a cluster, with the search for lower states (first steps chosen on PET-MAD-S v1.6.0, corrected to them), in the DFT code (85 atoms): 260 s on 16 vCPUs (AMD EPYC)."]}